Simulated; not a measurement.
{"series": "Paramagnetic pairs with Si on a site of Ga in β-Ga₂O₃, at the charge +1", "what_changes": "its partner (a small v is a vacancy)", "about": "These values are gathered from the members' own records, and the series may have further members that aren't given here. A pair of members is compared in the methods that have both. The methods disagree on it if two put it in opposite orders, each by more than any stated margin, and it's otherwise too close to tell if one is within that margin. Signs are counted likewise. A percentage is null where the mean size is within the margin. Agreement between methods doesn't show that they're right.", "quantities": [{"quantity": "the principal hyperfine coupling of ⁶⁹Ga, for the shell and along the axis where it's largest in HSE06, in MHz", "methods_and_checks": ["These are calculated by DFT in VASP, in HSE06, a dielectric-dependent PBE0, r²SCAN and PBEsol, all at HSE06's static structure, with no spin–orbit coupling. Even in the hybrids, a small isotropic part can be off by tens of per cent or more for that reason, as each record's tests on radicals show. Each cell has one k-point. For the same spin density a coupling goes as 1/S. Against measured couplings, HSE06's median error in size was 7% for nuclei other than transition-metal guests' own, which passed our check, and 39% for those, which missed it: d³ and d⁵ ions were too small, and the d⁷ and d⁸ ions of Co, Ni and Cu too large."], "members": [{"member": "Be_Ga, S = 1/2", "note": "on site 1 of Ga's 2 kinds (4 O at a mean 1.84 Å in the crystal) and site 1 of Ga's 2 kinds (4 O at a mean 1.84 Å in the crystal)", "HSE06": -58.5, "DD-PBE0": -58.0, "r²SCAN": -60.7, "PBEsol": -63.0}, {"member": "Ca_Ga, S = 1/2", "note": "on site 1 of Ga's 2 kinds (4 O at a mean 1.84 Å in the crystal) and site 2 of Ga's 2 kinds (6 O at a mean 2.00 Å in the crystal)", "HSE06": -77.2, "DD-PBE0": -76.7, "r²SCAN": -78.0, "PBEsol": -59.5}, {"member": "Fe_Ga, S = 5/2", "note": "on site 1 of Ga's 2 kinds (4 O at a mean 1.84 Å in the crystal) and site 2 of Ga's 2 kinds (6 O at a mean 2.00 Å in the crystal)", "HSE06": 6.01, "DD-PBE0": 5.89, "r²SCAN": 7.31, "PBEsol": 10.1}, {"member": "Li_Ga, S = 1", "note": "on site 1 of Ga's 2 kinds (4 O at a mean 1.84 Å in the crystal) and site 1 of Ga's 2 kinds (4 O at a mean 1.84 Å in the crystal)", "HSE06": -41.2, "DD-PBE0": -41.1, "r²SCAN": -42.0, "PBEsol": -37.4}, {"member": "Mg_Ga, S = 1/2", "note": "on site 1 of Ga's 2 kinds (4 O at a mean 1.84 Å in the crystal) and site 2 of Ga's 2 kinds (6 O at a mean 2.00 Å in the crystal)", "HSE06": -80.0, "DD-PBE0": -79.5, "r²SCAN": -82.0, "PBEsol": -63.6}, {"member": "Ti_Ga, S = 1/2", "note": "on site 1 of Ga's 2 kinds (4 O at a mean 1.84 Å in the crystal) and site 2 of Ga's 2 kinds (6 O at a mean 2.00 Å in the crystal); the PAW file's error in its metal's a is large. In PBEsol this coupling differs between the one k-point and a mesh by 28% of the larger.", "HSE06": 126.0, "DD-PBE0": 121.0, "r²SCAN": 221.0, "PBEsol": 305.0}, {"member": "Zn_Ga, S = 1/2", "note": "on site 1 of Ga's 2 kinds (4 O at a mean 1.84 Å in the crystal) and site 1 of Ga's 2 kinds (4 O at a mean 1.84 Å in the crystal)", "HSE06": -68.8, "DD-PBE0": -68.8, "r²SCAN": -69.8, "PBEsol": -57.4}], "agreement": {"margin": 1.0, "all methods": {"on_each_member's_sign": {"agree": 7, "disagree": 0}, "on_each_pair's_order": {"agree": 18, "disagree": 2, "too_close_to_tell": 1}}, "DD-PBE0 against HSE06": {"on_each_member's_sign": {"agree": 7, "disagree": 0}, "on_each_pair's_order": {"agree": 21, "disagree": 0}, "mean_difference": -0.503, "mean_absolute_difference_as_percent_of_the_mean_size": 1.5, "mean_absolute_difference_in_changes_between_members_as_percent_of_their_mean_size": 2.2}, "r²SCAN against HSE06": {"on_each_member's_sign": {"agree": 7, "disagree": 0}, "on_each_pair's_order": {"agree": 21, "disagree": 0}, "mean_difference": 12.8, "mean_absolute_difference_as_percent_of_the_mean_size": 22.5, "mean_absolute_difference_in_changes_between_members_as_percent_of_their_mean_size": 36.7}, "PBEsol against HSE06": {"on_each_member's_sign": {"agree": 7, "disagree": 0}, "on_each_pair's_order": {"agree": 18, "disagree": 2, "too_close_to_tell": 1}, "mean_difference": 32.6, "mean_absolute_difference_as_percent_of_the_mean_size": 51.8, "mean_absolute_difference_in_changes_between_members_as_percent_of_their_mean_size": 72.7}}}, {"quantity": "the principal hyperfine coupling of ¹⁷O, for the shell and along the axis where it's largest in HSE06, in MHz", "methods_and_checks": ["These are calculated by DFT in VASP, in HSE06, a dielectric-dependent PBE0, r²SCAN and PBEsol, all at HSE06's static structure, with no spin–orbit coupling. Even in the hybrids, a small isotropic part can be off by tens of per cent or more for that reason, as each record's tests on radicals show. Each cell has one k-point. For the same spin density a coupling goes as 1/S. Against measured couplings, HSE06's median error in size was 7% for nuclei other than transition-metal guests' own, which passed our check, and 39% for those, which missed it: d³ and d⁵ ions were too small, and the d⁷ and d⁸ ions of Co, Ni and Cu too large."], "members": [{"member": "Be_Ga, S = 1/2", "note": "on site 1 of Ga's 2 kinds (4 O at a mean 1.84 Å in the crystal) and site 1 of Ga's 2 kinds (4 O at a mean 1.84 Å in the crystal)", "HSE06": -319.0, "DD-PBE0": -322.0, "r²SCAN": -351.0, "PBEsol": -218.0}, {"member": "Ca_Ga, S = 1/2", "note": "on site 1 of Ga's 2 kinds (4 O at a mean 1.84 Å in the crystal) and site 2 of Ga's 2 kinds (6 O at a mean 2.00 Å in the crystal)", "HSE06": -306.0, "DD-PBE0": -311.0, "r²SCAN": -308.0, "PBEsol": -177.0}, {"member": "Fe_Ga, S = 5/2", "note": "on site 1 of Ga's 2 kinds (4 O at a mean 1.84 Å in the crystal) and site 2 of Ga's 2 kinds (6 O at a mean 2.00 Å in the crystal)", "HSE06": -20.4, "DD-PBE0": -20.3, "r²SCAN": -22.5, "PBEsol": -20.4}, {"member": "Li_Ga, S = 1", "note": "on site 1 of Ga's 2 kinds (4 O at a mean 1.84 Å in the crystal) and site 1 of Ga's 2 kinds (4 O at a mean 1.84 Å in the crystal)", "HSE06": -159.0, "DD-PBE0": -161.0, "r²SCAN": -179.0, "PBEsol": -113.0}, {"member": "Mg_Ga, S = 1/2", "note": "on site 1 of Ga's 2 kinds (4 O at a mean 1.84 Å in the crystal) and site 2 of Ga's 2 kinds (6 O at a mean 2.00 Å in the crystal)", "HSE06": -311.0, "DD-PBE0": -315.0, "r²SCAN": -312.0, "PBEsol": -175.0}, {"member": "Ti_Ga, S = 1/2", "note": "on site 1 of Ga's 2 kinds (4 O at a mean 1.84 Å in the crystal) and site 2 of Ga's 2 kinds (6 O at a mean 2.00 Å in the crystal); the PAW file's error in its metal's a is large", "HSE06": 8.23, "DD-PBE0": 8.1, "r²SCAN": 5.66, "PBEsol": 3.82}, {"member": "Zn_Ga, S = 1/2", "note": "on site 1 of Ga's 2 kinds (4 O at a mean 1.84 Å in the crystal) and site 1 of Ga's 2 kinds (4 O at a mean 1.84 Å in the crystal)", "HSE06": -295.0, "DD-PBE0": -300.0, "r²SCAN": -294.0, "PBEsol": -196.0}], "agreement": {"margin": 1.0, "all methods": {"on_each_member's_sign": {"agree": 7, "disagree": 0}, "on_each_pair's_order": {"agree": 18, "disagree": 3}}, "DD-PBE0 against HSE06": {"on_each_member's_sign": {"agree": 7, "disagree": 0}, "on_each_pair's_order": {"agree": 21, "disagree": 0}, "mean_difference": -2.72, "mean_absolute_difference_as_percent_of_the_mean_size": 1.4, "mean_absolute_difference_in_changes_between_members_as_percent_of_their_mean_size": 1.6}, "r²SCAN against HSE06": {"on_each_member's_sign": {"agree": 7, "disagree": 0}, "on_each_pair's_order": {"agree": 21, "disagree": 0}, "mean_difference": -8.38, "mean_absolute_difference_as_percent_of_the_mean_size": 4.3, "mean_absolute_difference_in_changes_between_members_as_percent_of_their_mean_size": 8.0}, "PBEsol against HSE06": {"on_each_member's_sign": {"agree": 7, "disagree": 0}, "on_each_pair's_order": {"agree": 18, "disagree": 3}, "mean_difference": 72.4, "mean_absolute_difference_as_percent_of_the_mean_size": 36.3, "mean_absolute_difference_in_changes_between_members_as_percent_of_their_mean_size": 42.9}}}]}